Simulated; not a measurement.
{"formula": "Ba4TiIr2O10", "space_group": "Cmc2_1", "property": "Bader charges", "method": {"name": "r²SCAN, with Bader's analysis of the density", "program": "our DFT code", "known_error": "In our tests on over 100 crystals, our DFT code's and VASP's mean charges of an element differed by 0.01 e in the median, and by about 0.3 e at most, in perchlorates, where our DFT code's match a calculation with all the electrons."}, "notes": ["Sites are numbered by element in the order of the structure's list, and are given only where an element's atoms differ by 0.05 e or more.", "A Bader charge is not an oxidation state: in a salt it's usually smaller, and in an alloy it also counts how the atoms share the space.", "Our own script averages the atoms' charges, and gives any maximum of the density on a bond between two like atoms of a non-metal or metalloid to those atoms.", "The values leave out spin–orbit coupling."], "caution": "The crystal's structure or ground state is in some doubt; see the notes after the results.", "structure": {"cell": {"a": 5.8, "b": 13.322, "c": 13.097}, "sites": [["Ba", "4a", 0, 0.0108, 0], ["Ba", "4a", 0, 0.214, 0.2473], ["Ba", "4a", 0, 0.281, 0.5255], ["Ba", "4a", 0, 0.4878, 0.779], ["Ti", "4a", 0, 0.386, 0.0444], ["Ir", "4a", 0, 0.1274, 0.7404], ["Ir", "4a", 0, 0.2455, 0.8856], ["O", "4a", 0, 0.0185, 0.2316], ["O", "4a", 0, 0.2137, 0.0343], ["O", "4a", 0, 0.2849, 0.7338], ["O", "4a", 0, 0.4802, 0.5352], ["O", "8b", 0.2209, 0.3554, 0.9232], ["O", "8b", 0.2362, 0.1347, 0.8551], ["O", "8b", 0.248, 0.3716, 0.1357]], "relaxed_in": "r²SCAN", "starting_structure": "a guess, made by putting other elements into another crystal's structure, and relaxing or resizing it with learned potentials"}, "values": {"mean_charges_e": {"Ba": 1.6, "Ti": 2.23, "Ir": 1.63, "O": -1.19}, "charges_of_unlike_sites_e": {"Ir1": 1.69, "Ir2": 1.57, "O1": -1.17, "O2": -1.24, "O3": -1.15, "O4": -1.26, "O5": -1.22, "O6": -1.11, "O7": -1.21}, "mean_basin_volumes_Å3": {"Ba": 22.8, "Ti": 7.0, "Ir": 11.6, "O": 13.1}}, "ground_state": {"method": "r²SCAN", "program": "our DFT code", "energy_above_hull_meV_per_atom": 0, "magnetic_order": "none"}, "notes_on_the_results": {"notes": ["The remaining notes are on the crystal's structure and ground state.", "In our tests on compounds of Rh, Ir, Pd, Pt or Au with oxygen or a halogen, so narrow a gap in r²SCAN was typically 45 to 65% narrower than HSE06's, which may itself be too wide."]}, "run_times": {"this_property": ["Our DFT code, r²SCAN single point with Bader charges (34 atoms, 80 k-points): 31 s on 16 vCPUs (AMD EPYC)."]}}